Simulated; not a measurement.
{"material": "F-43m GaP(100) on I4₁/a SrMoO₄(001)", "family": "junctions of semiconductors and insulators", "design": {"substrate": "SrMoO4", "film": "GaP", "fit": 1}, "method": "One abrupt interface between two stoichiometric slabs in vacuum, at 0 K, with the film strained to the substrate. Indices are on the axes of each space group's standard setting. Each crystal was relaxed beforehand in r²SCAN+rVV10 in VASP. The learned potential PET-MAD ranked its faces and endings, and with D3 chose the arrangement, and but for magnetic metals and some other magnets set the film's thinning and inner displacements and each slab's far face, which DFT holds as they are. r²SCAN+rVV10 in our DFT code (PAW, 480 eV, dipole correction) relaxed up to 6 Å on each side of the interface, and the same atoms of each slab alone, for up to three pairs of endings. The values are those of the pair with the highest work of separation less the cost of its two cuts, which is the potential's less what the bare slabs gain in DFT. Band edges are those of the unstrained bulk crystals in HSE06, plus any spin–orbit shift from r²SCAN in VASP, lined up by the atoms' potentials in each slab's middle, and followed to the interface along any field there.", "check_against_measurements": {"summary": "The valence offsets were compared with published measurements on 103 pairs, whatever face was measured, and the conduction offsets on 40, many of them derived from measured gaps. They were 0.91 and 0.93 eV off (root mean square). Half of the valence offsets were within 0.38 eV, but 19 missed by over 1 eV, and the worst by 3.9 eV. Sorted afterwards, those with a face that is said to be made neutral by a partly filled plane, or with a warning of a field, did no better than predicting no change, and those with a gap of over 6 eV were about 1.2 eV off. The work and the dipole are unchecked. About a fifth of the library was added after this comparison: most of its magnets, ordered alloys and semimetals, every crystal of over 24 atoms, and those with Pr, Nd or a noble gas.", "properties": {"valence offset": {"bar": "missed, with a mean error in a change of 0.92 eV, against a bar of 0.35 and 1.76 for predicting no change", "least_change_taken_as_resolved": "0.95 eV"}, "conduction offset": {"bar": "missed, with a mean error in a change of 0.70 eV, against a bar of 0.35 and 1.42 for predicting no change", "least_change_taken_as_resolved": "0.95 eV"}}}, "known_limit": "Our DFT code often warns that a k-mesh, which is shifted off Γ, lacks the crystal's symmetry. For 107 bulk crystals with that warning, the HSE06 gaps were within 0.1 eV of VASP's. Its effect on the slabs is untested.", "warnings": ["Nothing tests how far the two crystals would react in time, or whether this interface could be grown. Other faces, endings or oxygen contents can give very different values."], "caution": "Some of these results are doubtful; see the notes after them.", "substrate": {"formula": "SrMoO4", "space_group": "I4_1/a", "lattice_lengths_A": [5.392, 5.392, 11.893], "face": "(001)", "cells_in_the_ending": 1, "outer_planes_before_relaxing": "O₂, SrMo at 1.0 Å, O₂ at 2.0 Å, O₂ at 3.0 Å", "on_the_relaxed_bare_face": "each element's outermost atom lies at a depth of 0.0 Å for O, 1.0 Å for Sr and 1.0 Å for Mo", "hse06_gap_eV": 5.18, "r2scan_rvv10_gap_without_spin_orbit_coupling_eV": 4.1, "spin_orbit_coupling_included": true, "bare_ionisation_energy_eV": 8.21, "bare_electron_affinity_eV": 3.02}, "film": {"formula": "GaP", "space_group": "F-43m", "lattice_lengths_A": [5.434, 5.434, 5.434], "face": "(100)", "cells_in_the_ending": 2, "outer_planes_before_relaxing": "Ga, P₂ at 1.4 Å, Ga₂ at 2.7 Å", "on_the_relaxed_bare_face": "each element's outermost atom lies at a depth of 0.0 Å for Ga and 0.2 Å for P", "note": "The lattice lengths are the unstrained crystal's, and the bare levels the strained film's.", "hse06_gap_eV": 2.21, "r2scan_rvv10_gap_without_spin_orbit_coupling_eV": 1.79, "spin_orbit_coupling_included": true, "bare_ionisation_energy_eV": 5.26, "bare_electron_affinity_eV": 3.05}, "fit": "2 cells of GaP(100) on 1 of SrMoO₄(001), with [001] along [100], in 29.1 Å² and 70 atoms; the film is strained by −0.8% and −0.8% in the plane and +0.8% along its normal", "values": {"valence_offset_eV": 4.26, "conduction_offset_eV": 1.29, "work_of_separation_J_per_m2": 0.87, "shortest_distance_across_A": 2.07, "interface_dipole_eV": 1.31, "alignment": "staggered (type II), with the lower conduction edge in SrMoO₄ and the higher valence edge in GaP"}, "standard_errors": {}, "definitions": {"valence_offset_eV": "The film's valence edge less the substrate's.", "conduction_offset_eV": "The film's conduction edge less the substrate's.", "work_of_separation_J_per_m2": "The energy to part the interface into two relaxed slabs, with the film still strained.", "shortest_distance_across_A": "The shortest distance between an atom of the substrate and one of the film.", "interface_dipole_eV": "How far joining raises the film's levels against the substrate's, from where a common vacuum level puts them."}, "search": ["the learned potential PET-MAD, with D3's dispersion, relaxed 32 placings of 2 pairs of endings, and has a work of separation of 0.93 J/m² for this one", "SrMoO₄ ends, before relaxing and in one cell of its face, in O₂, SrMo at 1.0 Å, O₂ at 2.0 Å, O₂ at 3.0 Å", "GaP(100) is made neutral by a partly filled outer plane, and ends, before relaxing and in 2 cells of its face, in Ga, P₂ at 1.4 Å, Ga₂ at 2.7 Å"], "other_endings": ["in the same DFT with GaP ending in P, Ga₂ at 1.4 Å, P₂ at 2.7 Å, which ranks 0.63 J/m² behind: valence offset +2.74 eV, conduction offset −0.23 eV, dipole +1.24 eV and work of separation 0.60 J/m², with a bare ionisation energy of 6.71 eV for GaP and Ga–O nearest across (its joined cell's furthest atom, of O, moved 1.40 Å; less sure, for states deep in a bare slab's gap and a rearranged joined cell)"], "bonding": "shortest distance across 2.07 Å (Ga–O, the film's atom first); contacts within 1.17 times their covalent radii and 0.7 Å of both atoms' shortest: Ga–O 6.9 per nm² at 2.07 Å, P–Sr 6.9 per nm² at 3.40–3.41 Å", "structure": {"cell_A": [[5.392, 0.0, 0.0], [0.0, 5.392, 0.0], [0.0, 0.0, 51.84]], "symbols": "O O Sr Mo O O O O Sr Mo O O O O Sr Mo O O O O Sr Mo O O O O Sr Mo O O O O Sr Mo O O O O Sr Mo O O Ga P P Ga Ga P P Ga Ga P P Ga Ga P P Ga Ga P P Ga Ga P P Ga Ga P P Ga", "substrate_atoms": 42, "positions_from_the_learned_potential_A": [[0.83, 4.21, 6.71], [4.55, 1.18, 6.72], [2.69, 2.7, 7.68], [5.39, 0.0, 7.7], [4.1, 4.54, 8.62], [1.29, 0.85, 8.62], [1.27, 3.49, 9.64], [4.12, 1.9, 9.64], [2.69, 0.0, 10.61], [5.39, 2.7, 10.6], [4.63, 3.95, 11.59], [0.76, 1.44, 11.59], [3.46, 1.42, 12.61], [1.93, 3.97, 12.61], [5.39, 5.39, 13.59], [2.7, 2.7, 13.59], [1.42, 1.93, 14.57], [3.97, 3.46, 14.57], [3.97, 0.76, 15.58], [1.42, 4.63, 15.58], [5.39, 2.7, 16.56], [2.7, 5.39, 16.56], [1.93, 1.27, 17.54], [3.46, 4.12, 17.54], [0.76, 4.12, 18.56], [4.63, 1.27, 18.56], [2.7, 2.7, 19.54], [5.39, 5.39, 19.54], [4.12, 4.63, 20.52], [1.27, 0.76, 20.52], [1.3, 3.45, 21.58], [4.1, 1.94, 21.57], [2.7, 5.39, 22.48], [0.0, 2.69, 22.52], [4.65, 3.97, 23.51], [0.74, 1.41, 23.51], [3.4, 1.4, 24.6], [2.0, 3.99, 24.61], [5.39, 5.39, 25.49], [2.7, 2.69, 25.56], [1.29, 1.93, 26.41], [4.13, 3.43, 26.4], [2.7, 2.68, 45.13], [1.17, 4.22, 44.99], [4.24, 1.15, 44.99], [2.71, 5.38, 43.53], [0.01, 2.68, 43.53], [1.36, 1.34, 42.14], [4.05, 4.02, 42.14], [2.71, 2.68, 40.78], [0.02, 5.37, 40.79], [1.36, 4.02, 39.41], [4.06, 1.33, 39.41], [2.71, 5.37, 38.04], [0.01, 2.68, 38.04], [1.36, 1.33, 36.68], [4.06, 4.02, 36.68], [2.71, 2.68, 35.31], [0.01, 5.37, 35.31], [1.36, 4.02, 33.94], [4.06, 1.33, 33.94], [2.71, 5.37, 32.54], [0.01, 2.68, 32.57], [1.37, 1.36, 31.21], [4.05, 4.0, 31.21], [2.71, 2.68, 29.76], [0.01, 5.38, 29.88], [1.49, 4.26, 28.44], [3.93, 1.1, 28.44], [0.01, 2.68, 27.82]], "relaxed_positions_A": [[0.83, 4.21, 6.71], [4.55, 1.18, 6.72], [2.69, 2.7, 7.68], [5.39, 0.0, 7.7], [4.1, 4.54, 8.62], [1.29, 0.85, 8.62], [1.27, 3.49, 9.64], [4.12, 1.9, 9.64], [2.69, 0.0, 10.61], [5.39, 2.7, 10.6], [4.63, 3.95, 11.59], [0.76, 1.44, 11.59], [3.46, 1.42, 12.61], [1.93, 3.97, 12.61], [5.39, 5.39, 13.59], [2.7, 2.7, 13.59], [1.42, 1.93, 14.57], [3.97, 3.46, 14.57], [3.97, 0.76, 15.58], [1.42, 4.63, 15.58], [5.39, 2.7, 16.56], [2.7, 5.39, 16.56], [1.93, 1.27, 17.54], [3.46, 4.12, 17.54], [0.76, 4.12, 18.56], [4.63, 1.27, 18.56], [2.7, 2.7, 19.54], [5.39, 5.39, 19.54], [4.12, 4.63, 20.52], [1.27, 0.76, 20.52], [1.29, 3.45, 21.54], [4.1, 1.94, 21.54], [2.7, 5.39, 22.52], [0.0, 2.69, 22.5], [4.67, 3.98, 23.48], [0.73, 1.41, 23.48], [3.41, 1.41, 24.57], [1.99, 3.98, 24.58], [5.39, 5.39, 25.53], [2.7, 2.69, 25.55], [1.3, 1.92, 26.38], [4.11, 3.45, 26.38], [2.7, 2.69, 45.1], [1.17, 4.23, 44.96], [4.24, 1.16, 44.96], [2.71, 5.38, 43.5], [0.01, 2.69, 43.5], [1.36, 1.34, 42.11], [4.05, 4.03, 42.11], [2.71, 2.69, 40.75], [0.01, 5.38, 40.76], [1.36, 4.03, 39.38], [4.06, 1.34, 39.38], [2.71, 5.38, 38.01], [0.01, 2.68, 38.01], [1.36, 1.34, 36.64], [4.06, 4.03, 36.64], [2.71, 2.68, 35.28], [0.01, 5.38, 35.28], [1.36, 4.03, 33.91], [4.06, 1.34, 33.91], [2.71, 5.38, 32.52], [0.01, 2.68, 32.55], [1.36, 1.37, 31.17], [4.05, 4.0, 31.17], [2.71, 2.68, 29.74], [0.01, 5.38, 29.84], [1.5, 4.27, 28.38], [3.92, 1.1, 28.38], [0.01, 2.69, 27.81]], "largest_force_eV_per_A": 0.049}, "notes_on_the_results": {"warnings": ["GaP's bare levels, and so the dipole, are those of its partly filled plane, and may be far from a real surface's. So may the line-up, where the crystals hardly bond."]}, "run_times": ["structure search with the learned potential PET-MAD and D3 (70 atoms): 166 s on 16 vCPUs (AMD EPYC).", "r²SCAN+rVV10 potentials and edges of a bulk crystal in our DFT code, 2 runs (2 to 12 atoms): 3 to 10 s each on 16 vCPUs (AMD EPYC, Intel Xeon).", "HSE06 band edges of a bulk crystal in our DFT code, 2 runs (2 to 12 atoms): 8 to 11 s each on 16 vCPUs (AMD EPYC, Intel Xeon).", "r²SCAN+rVV10 relaxation of a slab in our DFT code, 5 runs (28 to 70 atoms): 35 to 157 s each on 16 vCPUs (AMD EPYC).", "r²SCAN+rVV10 single point of a slab in our DFT code, 5 runs (28 to 70 atoms): 17 to 50 s each on 16 vCPUs (AMD EPYC, Intel Xeon)."]}